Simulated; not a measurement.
{"material": "Imma Ca₃GeO(110) on P-3m1 Nd₂O₂S(0001)", "family": "junctions of semiconductors and insulators", "design": {"substrate": "Nd2O2S", "film": "Ca3GeO", "fit": 1}, "method": "One abrupt interface between two stoichiometric slabs in vacuum, at 0 K, with the film strained to the substrate. Indices are on the axes of each space group's standard setting. Each crystal was relaxed beforehand in r²SCAN+rVV10 in VASP. The learned potential PET-MAD ranked its faces and endings, and with D3 chose the arrangement, and but for magnetic metals and some other magnets set the film's thinning and inner displacements and each slab's far face, which DFT holds as they are. r²SCAN+rVV10 in our DFT code (PAW, 480 eV, dipole correction) relaxed up to 6 Å on each side of the interface, and the same atoms of each slab alone, for up to three pairs of endings. The values are those of the pair with the highest work of separation less the cost of its two cuts, which is the potential's less what the bare slabs gain in DFT. Band edges are those of the unstrained bulk crystals in HSE06, plus any spin–orbit shift from r²SCAN in VASP, lined up by the atoms' potentials in each slab's middle, and followed to the interface along any field there.", "check_against_measurements": {"summary": "The valence offsets were compared with published measurements on 103 pairs, whatever face was measured, and the conduction offsets on 40, many of them derived from measured gaps. They were 0.91 and 0.93 eV off (root mean square). Half of the valence offsets were within 0.38 eV, but 19 missed by over 1 eV, and the worst by 3.9 eV. Sorted afterwards, those with a face that is said to be made neutral by a partly filled plane, or with a warning of a field, did no better than predicting no change, and those with a gap of over 6 eV were about 1.2 eV off. The work and the dipole are unchecked. About a fifth of the library was added after this comparison: most of its magnets, ordered alloys and semimetals, every crystal of over 24 atoms, and those with Pr, Nd or a noble gas.", "properties": {"valence offset": {"bar": "missed, with a mean error in a change of 0.92 eV, against a bar of 0.35 and 1.76 for predicting no change", "least_change_taken_as_resolved": "0.95 eV"}, "conduction offset": {"bar": "missed, with a mean error in a change of 0.70 eV, against a bar of 0.35 and 1.42 for predicting no change", "least_change_taken_as_resolved": "0.95 eV"}}}, "known_limit": "Our DFT code often warns that a k-mesh, which is shifted off Γ, lacks the crystal's symmetry. For 107 bulk crystals with that warning, the HSE06 gaps were within 0.1 eV of VASP's. Its effect on the slabs is untested.", "warnings": ["The 4f electrons of Nd are held in the core, as for a trivalent atom, by pslibrary's PAW files with an added f projector that was set by agreement with VASP.", "In real Nd₂O₂S, 4f levels can lie inside this gap, which may then be narrower by half an eV or more, and neither code has them.", "Nothing tests how far the two crystals would react in time, or whether this interface could be grown. Other faces, endings or oxygen contents can give very different values."], "caution": "Some of these results are doubtful; see the notes after them.", "substrate": {"formula": "Nd2O2S", "space_group": "P-3m1", "lattice_lengths_A": [3.958, 3.958, 6.808], "face": "(0001)", "cells_in_the_ending": 1, "outer_planes_before_relaxing": "O, Nd at 0.6 Å, S at 2.5 Å", "on_the_relaxed_bare_face": "each element's outermost atom lies at a depth of 0.0 Å for O, 0.6 Å for Nd and 2.5 Å for S", "hse06_gap_eV": 3.89, "r2scan_rvv10_gap_without_spin_orbit_coupling_eV": 3.18, "spin_orbit_coupling_included": true, "bare_ionisation_energy_eV": 5.62, "bare_electron_affinity_eV": 1.73}, "film": {"formula": "Ca3GeO", "space_group": "Imma", "lattice_lengths_A": [6.639, 9.387, 6.67], "face": "(110)", "cells_in_the_ending": 2, "outer_planes_before_relaxing": "O, Ca₆Ge₂ at 1.4 Å, O₂ at 2.7 Å", "on_the_relaxed_bare_face": "each element's outermost atom lies at a depth of 0.0 Å for O, 0.7 Å for Ca and 1.1 Å for Ge", "note": "The lattice lengths are the unstrained crystal's, and the bare levels the strained film's.", "hse06_gap_eV": 0.61, "r2scan_rvv10_gap_without_spin_orbit_coupling_eV": 0.4, "spin_orbit_coupling_included": true, "bare_ionisation_energy_eV": 3.5, "bare_electron_affinity_eV": 2.89}, "fit": "2 cells of Ca₃GeO(110) on 6 of Nd₂O₂S(0001), with [001] along [1-100], in 81.4 Å² and 180 atoms; the film is strained by +3.3% and +2.8% in the plane and −1.3% along its normal", "values": {"valence_offset_eV": 3.18, "conduction_offset_eV": -0.11, "work_of_separation_J_per_m2": 1.53, "shortest_distance_across_A": 2.19, "interface_dipole_eV": 1.05, "alignment": "between types I and II, as the two conduction edges are nearly level"}, "standard_errors": {}, "definitions": {"valence_offset_eV": "The film's valence edge less the substrate's.", "conduction_offset_eV": "The film's conduction edge less the substrate's.", "work_of_separation_J_per_m2": "The energy to part the interface into two relaxed slabs, with the film still strained.", "shortest_distance_across_A": "The shortest distance between an atom of the substrate and one of the film.", "interface_dipole_eV": "How far joining raises the film's levels against the substrate's, from where a common vacuum level puts them."}, "search": ["the learned potential PET-MAD, with D3's dispersion, relaxed 32 placings of 2 pairs of endings, and has a work of separation of 1.46 J/m² for this one", "Nd₂O₂S ends, before relaxing and in one cell of its face, in O, Nd at 0.6 Å, S at 2.5 Å", "Ca₃GeO(110) is made neutral by a partly filled outer plane, and ends, before relaxing and in 2 cells of its face, in O, Ca₆Ge₂ at 1.4 Å, O₂ at 2.7 Å", "the potential has no spin, and was given La in place of Nd"], "other_endings": ["in the same DFT with Ca₃GeO ending in Ca₃Ge, O₂ at 1.4 Å, Ca₆Ge₂ at 2.7 Å, which ranks 0.72 J/m² behind: valence offset +3.05 eV, conduction offset −0.23 eV, dipole +0.18 eV and work of separation 0.79 J/m², with a bare ionisation energy of 2.75 eV for Ca₃GeO and Ca–O nearest across (its joined cell's furthest atom, of Ca, moved 0.49 Å; less sure, for a field in a slab)"], "bonding": "shortest distance across 2.19 Å (O–Nd, the film's atom first); contacts within 1.17 times their covalent radii and 0.7 Å of both atoms' shortest: O–Nd 1.2 per nm² at 2.19 Å, Ca–O 7.4 per nm² at 2.30–2.37 Å, Ge–Nd 2.5 per nm² at 2.97–2.99 Å", "structure": {"cell_A": [[0.0, 6.855, 0.0], [-11.873, 0.0, 0.0], [0.0, 0.0, 57.6]], "symbols": "O Nd S Nd O O Nd S Nd O O Nd S Nd O O Nd S Nd O O Nd S Nd O O Nd S Nd O O Nd S Nd O O Nd S Nd O O Nd S Nd O O Nd S Nd O O Nd S Nd O O Nd S Nd O O Nd S Nd O O Nd S Nd O O Nd S Nd O O Nd S Nd O O Nd S Nd O O Nd S Nd O O Ca Ca Ca Ge Ca Ge Ca Ca O O Ca Ca Ca Ge Ca Ge Ca Ca O O Ca Ca Ca Ge Ca Ge Ca Ca O O Ca Ca Ca Ge Ca Ge Ca Ca O O Ca Ca Ca Ge Ca Ge Ca Ca O O Ca Ca Ca Ge Ca Ge Ca Ca O O Ca Ca Ca Ge Ca Ge Ca Ca O O Ca Ca Ca Ge Ca Ge Ca Ca O O Ca Ca Ca Ge Ca Ge Ca Ca O", "substrate_atoms": 90, "positions_from_the_learned_potential_A": [[-7.92, 2.28, 6.9], [-5.94, 1.14, 7.49], [-7.92, 0.0, 9.49], [-7.92, 2.28, 11.47], [-5.94, 1.14, 12.14], [-7.92, 2.28, 13.9], [-5.94, 1.14, 14.51], [-7.92, -0.0, 16.42], [-7.92, 2.28, 18.33], [-5.94, 1.14, 18.95], [-7.92, 2.28, 20.7], [-5.94, 1.14, 21.36], [-7.84, 0.01, 23.37], [-7.92, 2.3, 25.31], [-5.74, 1.22, 26.03], [-9.9, 5.71, 6.9], [-7.92, 4.57, 7.49], [-9.9, 3.43, 9.49], [-9.9, 5.71, 11.47], [-7.92, 4.57, 12.14], [-9.89, 5.71, 13.9], [-7.92, 4.57, 14.51], [-9.89, 3.43, 16.42], [-9.89, 5.71, 18.33], [-7.92, 4.57, 18.95], [-9.89, 5.71, 20.7], [-7.92, 4.57, 21.36], [-9.96, 3.36, 23.39], [-9.91, 5.73, 25.04], [-8.07, 4.74, 26.04], [-3.96, 2.28, 6.9], [-1.98, 1.14, 7.49], [-3.96, 0.0, 9.49], [-3.96, 2.28, 11.47], [-1.98, 1.14, 12.14], [-3.96, 2.28, 13.9], [-1.98, 1.14, 14.51], [-3.96, -0.0, 16.42], [-3.96, 2.28, 18.33], [-1.98, 1.14, 18.95], [-3.96, 2.28, 20.7], [-1.98, 1.14, 21.34], [-4.0, 6.8, 23.35], [-3.93, 2.27, 25.07], [-2.16, 1.01, 26.15], [-5.94, 5.71, 6.9], [-3.96, 4.57, 7.49], [-5.94, 3.43, 9.49], [-5.94, 5.71, 11.47], [-3.96, 4.57, 12.14], [-5.94, 5.71, 13.9], [-3.96, 4.57, 14.51], [-5.94, 3.43, 16.42], [-5.94, 5.71, 18.33], [-3.96, 4.57, 18.95], [-5.94, 5.71, 20.7], [-3.96, 4.57, 21.35], [-5.95, 3.51, 23.4], [-5.92, 5.73, 25.64], [-3.71, 4.41, 26.14], [-0.0, 2.28, 6.9], [-9.9, 1.14, 7.49], [-0.0, 0.0, 9.49], [-0.01, 2.28, 11.47], [-9.89, 1.14, 12.14], [-0.0, 2.28, 13.9], [-9.89, 1.14, 14.51], [0.0, 0.0, 16.42], [-0.0, 2.28, 18.33], [-9.89, 1.14, 18.95], [-0.0, 2.28, 20.7], [-9.9, 1.15, 21.36], [-0.05, 0.08, 23.33], [-0.02, 2.27, 25.67], [-9.96, 0.98, 26.03], [-1.98, 5.71, 6.9], [-0.01, 4.57, 7.49], [-1.98, 3.43, 9.49], [-1.99, 5.71, 11.47], [-11.87, 4.57, 12.14], [-1.98, 5.71, 13.9], [-11.87, 4.57, 14.51], [-1.98, 3.43, 16.42], [-1.98, 5.71, 18.33], [-11.87, 4.57, 18.95], [-1.98, 5.71, 20.7], [-11.87, 4.57, 21.35], [-1.9, 3.4, 23.35], [-1.97, 5.7, 25.13], [-0.01, 4.78, 26.13], [-1.94, 5.86, 50.7], [-0.49, 4.62, 49.87], [-6.73, 0.55, 49.68], [-3.76, 5.25, 49.84], [-9.58, 5.73, 49.6], [-9.96, 1.87, 49.68], [-4.29, 2.3, 49.57], [-1.66, 0.95, 49.97], [-7.08, 4.0, 49.52], [-5.92, 5.68, 48.46], [-0.01, 2.33, 48.61], [-10.62, 3.89, 47.15], [-4.66, 0.45, 47.17], [-7.91, 6.01, 47.01], [-1.97, 5.7, 47.04], [-1.98, 2.65, 47.17], [-7.96, 2.25, 47.1], [-11.18, 0.41, 47.09], [-5.12, 3.9, 47.01], [-9.91, 5.68, 45.73], [-3.95, 2.27, 45.72], [-8.7, 4.03, 44.52], [-2.76, 0.61, 44.52], [-0.01, 5.38, 44.44], [-5.94, 5.7, 44.43], [-5.95, 1.95, 44.44], [-0.0, 2.27, 44.43], [-9.12, 0.6, 44.34], [-3.19, 4.03, 44.34], [-1.98, 5.7, 43.1], [-7.92, 2.27, 43.1], [-6.71, 3.94, 41.85], [-0.77, 0.51, 41.85], [-3.95, 6.02, 41.75], [-9.9, 5.7, 41.76], [-9.89, 2.59, 41.75], [-3.96, 2.27, 41.76], [-7.13, 0.51, 41.67], [-1.2, 3.94, 41.67], [-5.94, 5.7, 40.42], [-0.0, 2.27, 40.42], [-4.74, 4.03, 39.17], [-10.68, 0.61, 39.17], [-7.92, 5.38, 39.09], [-1.98, 5.7, 39.08], [-1.99, 1.95, 39.09], [-7.92, 2.27, 39.08], [-5.16, 0.6, 38.99], [-11.1, 4.03, 38.99], [-9.89, 5.7, 37.75], [-3.96, 2.27, 37.75], [-2.75, 3.94, 36.5], [-8.69, 0.51, 36.5], [-11.86, 6.02, 36.4], [-5.94, 5.7, 36.41], [-5.93, 2.59, 36.4], [-0.0, 2.27, 36.41], [-3.17, 0.51, 36.33], [-9.11, 3.94, 36.33], [-1.98, 5.7, 35.08], [-7.91, 2.27, 35.08], [-0.78, 4.03, 33.82], [-6.72, 0.61, 33.82], [-3.96, 5.38, 33.74], [-9.89, 5.7, 33.74], [-9.9, 1.95, 33.74], [-3.96, 2.27, 33.74], [-1.2, 0.6, 33.64], [-7.14, 4.03, 33.64], [-5.93, 5.67, 32.47], [-0.0, 2.25, 32.47], [-10.56, 3.82, 31.1], [-4.68, 0.39, 31.09], [-7.91, 6.06, 31.05], [-1.96, 5.71, 31.03], [-1.96, 2.62, 31.08], [-7.92, 2.25, 31.2], [-11.14, 0.41, 31.03], [-5.26, 3.8, 31.05], [-9.88, 5.71, 29.58], [-3.95, 2.27, 29.59], [-8.36, 4.26, 28.31], [-2.55, 0.83, 28.41], [-11.79, 5.15, 28.38], [-5.86, 5.69, 28.76], [-6.0, 1.71, 28.32], [-0.06, 2.3, 28.77], [-9.37, 0.91, 28.3], [-3.42, 4.2, 28.4], [-7.92, 2.29, 27.53]], "relaxed_positions_A": [[-7.92, 2.28, 6.9], [-5.94, 1.14, 7.49], [-7.92, 0.0, 9.49], [-7.92, 2.28, 11.47], [-5.94, 1.14, 12.14], [-7.92, 2.28, 13.9], [-5.94, 1.14, 14.51], [-7.92, 0.0, 16.42], [-7.92, 2.28, 18.33], [-5.94, 1.14, 18.95], [-7.92, 2.28, 20.7], [-5.94, 1.14, 21.33], [-7.87, 0.02, 23.24], [-7.92, 2.31, 25.16], [-5.77, 1.25, 25.83], [-9.9, 5.71, 6.9], [-7.92, 4.57, 7.49], [-9.9, 3.43, 9.49], [-9.9, 5.71, 11.47], [-7.92, 4.57, 12.14], [-9.89, 5.71, 13.9], [-7.92, 4.57, 14.51], [-9.89, 3.43, 16.42], [-9.89, 5.71, 18.33], [-7.92, 4.57, 18.95], [-9.89, 5.71, 20.7], [-7.91, 4.57, 21.33], [-9.95, 3.38, 23.26], [-9.91, 5.73, 24.91], [-8.08, 4.71, 25.83], [-3.96, 2.28, 6.9], [-1.98, 1.14, 7.49], [-3.96, 0.0, 9.49], [-3.96, 2.28, 11.47], [-1.98, 1.14, 12.14], [-3.96, 2.28, 13.9], [-1.98, 1.14, 14.51], [-3.96, 0.0, 16.42], [-3.96, 2.28, 18.33], [-1.98, 1.14, 18.95], [-3.96, 2.28, 20.7], [-1.98, 1.14, 21.31], [-3.98, 6.8, 23.22], [-3.94, 2.26, 24.94], [-2.19, 0.98, 25.93], [-5.94, 5.71, 6.9], [-3.96, 4.57, 7.49], [-5.94, 3.43, 9.49], [-5.94, 5.71, 11.47], [-3.96, 4.57, 12.14], [-5.94, 5.71, 13.9], [-3.96, 4.57, 14.51], [-5.94, 3.43, 16.42], [-5.94, 5.71, 18.33], [-3.96, 4.57, 18.95], [-5.94, 5.71, 20.7], [-3.96, 4.57, 21.32], [-5.93, 3.49, 23.27], [-5.92, 5.74, 25.54], [-3.67, 4.39, 25.93], [-0.0, 2.28, 6.9], [-9.9, 1.14, 7.49], [-0.0, 0.0, 9.49], [-0.01, 2.28, 11.47], [-9.89, 1.14, 12.14], [0.0, 2.28, 13.9], [-9.89, 1.14, 14.51], [0.0, 0.0, 16.42], [0.0, 2.28, 18.33], [-9.89, 1.14, 18.95], [0.0, 2.28, 20.7], [-9.89, 1.15, 21.33], [-0.04, 0.05, 23.2], [-0.04, 2.25, 25.57], [-9.94, 0.99, 25.82], [-1.98, 5.71, 6.9], [-0.01, 4.57, 7.49], [-1.98, 3.43, 9.49], [-1.99, 5.71, 11.47], [-11.87, 4.57, 12.14], [-1.98, 5.71, 13.9], [-11.87, 4.57, 14.51], [-1.98, 3.43, 16.42], [-1.98, 5.71, 18.33], [-11.87, 4.57, 18.95], [-1.98, 5.71, 20.7], [-11.87, 4.56, 21.32], [-1.91, 3.39, 23.23], [-1.97, 5.68, 24.98], [-0.0, 4.81, 25.93], [-1.94, 5.86, 50.51], [-0.49, 4.61, 49.68], [-6.73, 0.54, 49.49], [-3.76, 5.24, 49.65], [-9.58, 5.72, 49.41], [-9.96, 1.86, 49.49], [-4.29, 2.29, 49.38], [-1.66, 0.94, 49.78], [-7.08, 3.99, 49.33], [-5.93, 5.67, 48.27], [-0.01, 2.32, 48.42], [-10.62, 3.88, 46.96], [-4.66, 0.44, 46.98], [-7.91, 6.01, 46.82], [-1.97, 5.7, 46.85], [-1.98, 2.64, 46.98], [-7.96, 2.24, 46.91], [-11.18, 0.41, 46.9], [-5.12, 3.89, 46.82], [-9.91, 5.67, 45.54], [-3.95, 2.26, 45.53], [-8.7, 4.03, 44.33], [-2.76, 0.6, 44.33], [-0.01, 5.37, 44.25], [-5.94, 5.69, 44.24], [-5.95, 1.95, 44.25], [-0.0, 2.26, 44.24], [-9.13, 0.6, 44.15], [-3.19, 4.02, 44.15], [-1.98, 5.69, 42.91], [-7.92, 2.26, 42.91], [-6.71, 3.93, 41.66], [-0.77, 0.5, 41.66], [-3.95, 6.01, 41.56], [-9.9, 5.69, 41.57], [-9.89, 2.58, 41.56], [-3.96, 2.27, 41.57], [-7.14, 0.5, 41.48], [-1.2, 3.93, 41.48], [-5.94, 5.69, 40.23], [-0.0, 2.26, 40.23], [-4.74, 4.03, 38.98], [-10.68, 0.6, 38.98], [-7.93, 5.37, 38.9], [-1.98, 5.69, 38.89], [-1.99, 1.95, 38.9], [-7.92, 2.26, 38.89], [-5.17, 0.6, 38.8], [-11.1, 4.02, 38.8], [-9.9, 5.69, 37.56], [-3.96, 2.26, 37.56], [-2.75, 3.93, 36.31], [-8.69, 0.5, 36.31], [-11.87, 6.01, 36.21], [-5.94, 5.69, 36.22], [-5.93, 2.58, 36.21], [-0.0, 2.27, 36.22], [-3.18, 0.5, 36.13], [-9.11, 3.93, 36.13], [-1.98, 5.69, 34.88], [-7.92, 2.26, 34.88], [-0.78, 4.03, 33.63], [-6.72, 0.6, 33.63], [-3.97, 5.37, 33.55], [-9.9, 5.69, 33.55], [-9.9, 1.95, 33.55], [-3.96, 2.26, 33.55], [-1.21, 0.6, 33.45], [-7.14, 4.02, 33.45], [-5.92, 5.67, 32.25], [-0.01, 2.25, 32.25], [-10.56, 3.83, 30.92], [-4.69, 0.4, 30.91], [-7.91, 6.06, 30.85], [-1.95, 5.7, 30.74], [-1.98, 2.61, 30.9], [-7.92, 2.24, 30.97], [-11.12, 0.41, 30.84], [-5.26, 3.79, 30.85], [-9.88, 5.71, 29.37], [-3.96, 2.26, 29.39], [-8.34, 4.27, 28.12], [-2.57, 0.81, 28.22], [-11.8, 5.16, 28.21], [-5.83, 5.69, 28.53], [-6.02, 1.71, 28.14], [-0.08, 2.3, 28.54], [-9.39, 0.94, 28.12], [-3.41, 4.19, 28.2], [-7.93, 2.3, 27.35]], "largest_force_eV_per_A": 0.005}, "notes_on_the_results": {"warnings": ["The slab of Nd₂O₂S carries a field, by which its levels are put 0.13 eV higher at the interface than in its middle. The values are less sure for that.", "Ca₃GeO's bare levels, and so the dipole, are those of its partly filled plane, and may be far from a real surface's. So may the line-up, where the crystals hardly bond."]}, "run_times": ["structure search with the learned potential PET-MAD and D3 (180 atoms): 285 s on 16 vCPUs (AMD EPYC).", "r²SCAN+rVV10 potentials and edges of a bulk crystal in our DFT code, 2 runs (5 to 10 atoms): 6 to 11 s each on 16 vCPUs (AMD EPYC).", "HSE06 band edges of a bulk crystal in our DFT code (5 atoms): 36 s on 16 vCPUs (AMD EPYC).", "HSE06 band edges of a bulk crystal in our DFT code (10 atoms): 8 s on 16 vCPUs (AMD EPYC).", "r²SCAN+rVV10 relaxation of a slab in our DFT code, 5 runs (90 to 180 atoms): 132 to 1,797 s each on 16 vCPUs (Intel Xeon).", "r²SCAN+rVV10 single point of a slab in our DFT code, 5 runs (90 to 180 atoms): 59 to 406 s each on 16 vCPUs (Intel Xeon)."]}